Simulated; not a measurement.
{"series": "Pairs of Al on a site of Y with a defect on a site of Y in bixbyite Y2O3, at the charge -1", "what_changes": "the partner", "about": "These values are gathered from the members' own records, and the series may have further members that aren't given here. A pair of members is compared in the methods that have both. The methods disagree on it if two put it in opposite orders, each by more than any stated margin, and it's otherwise too close to tell if one is within that margin. Signs are counted likewise. A percentage is null where the mean size is within the margin. Agreement between methods doesn't show that they're right.", "quantities": [{"quantity": "the relaxation volume with the Fermi level tied to the valence band's edge, in Å³", "methods_and_checks": ["Plane-wave PAW DFT, from supercells' stresses, with each method on its own lattice. Against measurements, and as a share of their mean size, HSE06 missed the volumes of 12 dopants in Si, Ge, GaAs and diamond by 20% on average, the pressure shifts of 16 levels in Si, Ge, GaAs and InP by 19%, and the traceless dipoles of 6 defects in Si and diamond by 26%, with every clear sign right. Most of those levels' shifts are largely the band's own. No other host was checked, and so no oxide or nitride."], "members": [{"member": "Al on a site of Y", "HSE06": -19.3, "DD-r²SCAN": -20.2, "r²SCAN": -22.6}, {"member": "Ge on a site of Y", "HSE06": -7.0, "DD-r²SCAN": -7.7, "r²SCAN": -7.7}, {"member": "Hf on a site of Y", "HSE06": -0.6, "DD-r²SCAN": -1.2, "r²SCAN": -1.4}, {"member": "Si on a site of Y", "HSE06": -7.8, "DD-r²SCAN": -8.7, "r²SCAN": -8.6}], "agreement": {"margin": 0.7, "all methods": {"on_each_member's_sign": {"agree": 3, "disagree": 0, "too_close_to_tell": 1}, "on_each_pair's_order": {"agree": 6, "disagree": 0}}, "DD-r²SCAN against HSE06": {"on_each_member's_sign": {"agree": 3, "disagree": 0, "too_close_to_tell": 1}, "on_each_pair's_order": {"agree": 6, "disagree": 0}, "mean_difference": -0.775, "mean_absolute_difference_as_percent_of_the_mean_size": 8.9, "mean_absolute_difference_in_changes_between_members_as_percent_of_their_mean_size": 1.9}, "r²SCAN against HSE06": {"on_each_member's_sign": {"agree": 3, "disagree": 0, "too_close_to_tell": 1}, "on_each_pair's_order": {"agree": 6, "disagree": 0}, "mean_difference": -1.4, "mean_absolute_difference_as_percent_of_the_mean_size": 16.1, "mean_absolute_difference_in_changes_between_members_as_percent_of_their_mean_size": 13.7}}}]}